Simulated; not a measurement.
{"formula": "HfV4S8", "space_group": "P6_3/mmc", "property": "a calculation that gave no result", "of": {"calculation": "a search for hops in a learned potential", "settings": {"ion": "S", "by": "interstitial"}}, "method": {"name": "a search for hops in a learned potential, for the crystal as relaxed in r²SCAN", "program": "UPET 0.3.1, and the DFT code"}, "notes": ["The remaining notes are on the crystal's structure and ground state.", "A non-collinear magnetic order, of which none was calculated, may be lower.", "r²SCAN can choose the wrong magnetic order, or give one to a crystal that really has none."], "caution": "The crystal's structure or ground state is in some doubt; see the notes after the results.", "structure": {"cell": {"a": 6.519, "c": 12.458}, "sites": [["Hf", "2a", 0, 0, 0], ["V", "2b", 0, 0, 0.25], ["V", "6h", 0.4916, 0.9832, 0.25], ["S", "4f", "1/3", "2/3", 0.1297], ["S", "12k", 0.1683, 0.3366, 0.6328]], "relaxed_in": "r²SCAN", "starting_structure": "a guess, made by putting other elements into a known structure and scaling its cell"}, "ground_state": {"method": "r²SCAN", "program": "dft", "energy_above_hull_meV_per_atom": 113, "magnetic_order": "antiferromagnetic"}, "notes_on_the_results": {"notes": ["No barrier is given for interstitial S, since the learned potential PET-OMat lets the extra S bond to another, as a neutral atom would and an ion wouldn't, so it may have missed the ion's own hops. So DFT had no sound path to calculate. The search ran in the learned potential PET-OMat, in a supercell of 104 atoms that repeats every 12.5 Å, with the crystal's lattice held. The interstitial and its saddles were then relaxed again in a cell of 312 atoms (18.0 Å), whose energies are given. The potential has no notion of charge. The interstitial can rest in several forms. Form A is at (0.26, 0.51, 0.01), with 1 Hf at 2.50 Å and 2 S at 2.07 to 2.36 Å. Form B, which is 0.65 eV higher, is a pair of S atoms 2.04 Å apart that share one S1 site. Form C, which is 0.75 eV higher, is a pair of S atoms 2.03 Å apart that share one S2 site. Energies are counted from the interstitial's lowest form. The interstitial's lowest hops are one from form A to form A, of 2.89 Å along ⟨1 −1 0⟩, with its saddle at 0.43 eV; one from form A to form A, of 1.53 Å along a, at 0.57 eV; one from form A to form A, of 3.26 Å, at 0.57 eV; one from form A to form C, in which 2 atoms move together, by 1.54 and 0.87 Å, at 0.85 eV; one from form A to form C, in which 2 atoms move together, by 1.83 and 0.87 Å, at 0.86 eV. Of 80 candidate hops, 22 were followed to a saddle. The search dropped 25 of the 80 beforehand, for lying over about 5 eV halfway or for sliding to another resting place. As the potential relaxes them, without DFT, the hops that it followed to a saddle cross the crystal in the ab plane at 0.57 eV. That figure doesn't count as a value. Every barrier, place, length and energy here, but the perfect crystal's, comes from structures that the learned potential relaxed and DFT didn't. In the supercell the potential has 0.57 eV for the saddle that limits its own easiest path, and on the same structures, with no atom moved, a second potential, MACE-MPA-0, has 0.40 eV.", "The remaining notes are on the crystal's structure and ground state.", "In its magnetic order, a distortion shifts atoms by up to 0.01 Å, which is averaged out in the structure that is given.", "Without a U, the gap in r²SCAN of a compound with moments on an open d shell can be several times too narrow."]}, "run_times": {"this_calculation": ["The learned potential PET-OMat, relaxations and nudged elastic bands for an interstitial's hops, then single points of the smaller cell in MACE-MPA-0 (105 atoms, at least 22 paths, minima and saddles relaxed again with 313 atoms): 4.0 h on 16 vCPUs (AMD EPYC)."]}}